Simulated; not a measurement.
{"reaction": "TaH3Cp2 + F → TaH2Cp2 + HF", "what": "Abstraction in the gas: F takes H from Ta.", "abbreviations": {"Cp": "cyclopentadienyl, C5H5"}, "about": "One reaction of two uncharged molecules in the gas. The first is a precursor for atomic layer or chemical vapour deposition, a fragment of one or the product of its earlier exchanges, and the other a co-reactant, etchant, by-product or radical that it may meet. Such reactions run where doses overlap, and are only analogues of those on a surface. The reaction was listed by rule, so the same pair may react faster in another way, and its molecules may never have been made. Each is taken as a monomer, though some, such as BH3 and many of Al's, dimerise. Formulas show which atoms are joined, and no multiple bonds.", "method": {"program": "PySCF 2.15.1, in Gaussian basis sets with density fitting. Elements beyond Kr have scalar-relativistic core potentials, and lighter ones no relativity.", "search": "The learned potential OrbMol-v2 searched each molecule's shapes, conformers and spins. It sought the path from random guesses with the bonds half made, and by drawing the free molecules together, and followed each saddle down on both sides. Isomers of one complex are taken to interconvert freely.", "structures": "The lowest few forms of each molecule and the lowest path's saddles were relaxed in ωB97X-D3(BJ), in def2-TZVP with def2-SVP on C and H. So were that path's intermediates, and the reactants' complex and the deepest one where the potential binds them by over 34 kJ/mol, in one whole spin. That functional also gave the harmonic vibrations (by finite differences), the dipoles, the Mayer bond orders and the Hirshfeld charges, whose free atoms are spherical, spin-restricted Hartree–Fock ones.", "energies": "Single points on those structures in def2-TZVPD, with no counterpoise correction. ωB97M-V is the main method, and each molecule has the spin that is lowest in it. Open shells are unrestricted, and so is a singlet saddle, pair's complex or molecule with a partly filled d shell, where ωB97X-D3(BJ) finds that lower. Those states were tested for stability only in that functional, from which the others start. The d⁰ molecules of Cr, Ru and Os were tested too, unless a doubt says otherwise, but are taken as open shells only where all four functionals prefer that by 8 kJ/mol or more, since exact exchange favours it. Other singlet molecules are restricted and untested. r²SCAN has no exact exchange, and usually puts barriers too low. Spin–orbit coupling is left out, but for the levels of free O, OH and halogen atoms, which are from separate first-order PBE0 runs in our DFT code.", "thermal_terms": "Ideal gases at 1 bar, of rigid rotors with unscaled harmonic vibrations, each in one conformer. The entropy of modes under about 100 cm⁻¹ is damped by Grimme's formula. All the methods share these terms.", "rates": "Transition-state theory from the free reactants over each saddle, with Eckart's tunnelling. That is in series with their meeting, as hard spheres 5 Å across, and with the products' parting, by detailed balance with such a meeting (or for a single product, with its falling apart at kT/h). They're forward rates, in the limit of high pressure, with any complex in a steady state. An error of 10 kJ/mol changes one eightfold at 300 °C. The shared entropies' error can be tenfold too, and isn't in the spread."}, "known_errors": ["Against measurements on small molecules, ωB97M-V missed three of our five marks. Its reaction enthalpies are off by 7 kJ/mol on average (8%) in 27 cases with no transition metal, which passed, and by 20 (24%) in 14 with one, which missed. Its 16 rates of abstraction are off threefold on average, which passed. Its 12 other rates are off twentyfold, and their changes between like cases by 106%, which missed. The worst are its only two of transition metals: Ti(NMe2)4 with NH3 is ten million times too slow, for no known reason, and Fe(CO)4 with H2, which changes spin, 20,000 times too fast. Its 20 activation energies are off by 7 kJ/mol (42%), which missed. In that order CCSD(T), which lacks that Ti case, is off by 6%, 16%, elevenfold, eightfold and 21%. Four more cases have no calculated rate. Nearly all the rates are of silanes and germanes, and none is of Mo, W, Ru, Rh or Ir, nor of an exchange between centres, a silylation, an addition to an oxo or a transfer of O.", "In 47 random cases with a rate, most of them small, a separate search from other random starts gave one over ten times higher in 1 (2%), by 300,000 times, and over ten times lower in 2.", "DFT refines only the potential's lowest saddle for a stage, unless that fails. "], "molecules": {"TaH3Cp2": {"spin": "singlet", "reacting_bonds": ["Ta–H 1.77 Å, order 0.92"], "charges_e": ["Ta +0.25"], "dipole_D": 2.84, "symmetry_number": 2}, "F": {"spin": "doublet", "dipole_D": 0.0, "symmetry_number": 1}, "TaH2Cp2": {"spin": "doublet", "charges_e": ["Ta +0.26"], "dipole_D": 2.57, "symmetry_number": 2}, "HF": {"spin": "singlet", "reacting_bonds": ["F–H 0.93 Å, order 0.97"], "charges_e": ["F -0.22"], "dipole_D": 1.9, "symmetry_number": 1}}, "reaction_enthalpy_at_298_K_kJ_mol": {"ωB97M-V": -301.5, "PW6B95-D3(BJ)": -295.3, "PBE0-D3(BJ)": -293.6, "r²SCAN-D4": -295.2, "range": "7.9 kJ/mol, 3% of their mean size", "signs": "agree"}, "of_which_zero_point_kJ_mol": -1.5, "reaction_entropy_at_298_K_J_mol_K": 22.8, "ωB97M-V_reaction_free_energy_at_1_bar_kJ_mol": {"100 °C": -309.9, "200 °C": -312.1, "300 °C": -314.2, "400 °C": -316.3}, "paths": [{"whole_spin": "doublet", "tries": 76, "path": "The lowest found. A lower one may exist.", "stages": [{"no_barrier": "On the potential the free reactants can fall together into the products' complex with no barrier. ωB97X-D3(BJ) single points at 11 places on that approach, from +9 to -324 kJ/mol over those molecules in their lowest spins, show none over 4 kJ/mol, though one between two of them wouldn't show, and that functional and basis tend to bind more than ωB97M-V does."}], "lowest_complexes_found": [{"what": "the products' complex", "enthalpy_over_the_free_reactants_at_298_K_kJ_mol": {"ωB97M-V": -340.0, "PW6B95-D3(BJ)": -333.3, "PBE0-D3(BJ)": -335.3, "r²SCAN-D4": -338.1, "range": "6.7 kJ/mol, 2% of their mean size", "signs": "agree"}, "entropy_at_298_K_J_mol_K": -99.4, "parting": ["Ta–H 2.68 Å, order 0.08"], "forming": ["F–H 0.96 Å, order 0.85"], "charge_on_the_first_reactants_atoms_e": 0.26, "spin_on_them": 0.99}]}], "rates": {"no_saddle": "The methods enter only by the reaction's free energy, so their agreement says nothing of the rate's error.", "°C": [100, 200, 300, 400], "log10_rate_constant_cm3_per_molecule_and_s": {"hard spheres": [-9.3, -9.2, -9.2, -9.2]}, "ωB97M-V_log10_chance_per_collision": [0.0, 0.0, 0.0, 0.0], "ωB97M-V_limited_at_300_°C_by": "the reactants' meeting, so this is only a ceiling, and the need to line up can make the real rate far lower"}, "doubts": ["An open 5d shell has strong spin–orbit coupling, which is left out, and can move these energies by tens of kJ/mol."], "run_times": ["search over shapes, conformers and spins, with the learned potential OrbMol-v2, 3 runs (2 to 24 atoms): 12 to 188 s each on 4 vCPUs (AMD EPYC).", "ωB97X-D3(BJ) relaxations and vibrations, and single points in four functionals, in PySCF, 2 runs (23 to 24 atoms): 2,384 to 2,804 s each on 8 vCPUs (AMD EPYC).", "ωB97X-D3(BJ) relaxations and vibrations, and single points in four functionals, in PySCF, 2 runs (1 to 2 atoms): 7 to 10 s each on 4 vCPUs (AMD EPYC, Intel Xeon).", "search for a reaction's path, with the learned potential OrbMol-v2 (25 atoms): 429 s on 16 vCPUs (Intel Xeon).", "ωB97X-D3(BJ) single points along a path, in PySCF (25 atoms): 1,765 s on 8 vCPUs (AMD EPYC).", "ωB97X-D3(BJ) relaxation of a complex, its vibrations, and single points in four functionals, in PySCF (25 atoms): 11,377 s on 8 vCPUs (AMD EPYC)."]}